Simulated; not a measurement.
{"series": "Selective deposition: Hf(MeCp)₂Me(OMe) [methoxo(methyl)bis(methylcyclopentadienyl)hafnium] on a layer of butanal on each surface", "what_changes": "the surface", "about": "These values are gathered from the members' own records, and the series may have further members that aren't given here. A pair of members is compared in the methods that have both. The methods disagree on it if two put it in opposite orders, each by more than any stated margin, and it's otherwise too close to tell if one is within that margin. Signs are counted likewise. A percentage is null where the mean size is within the margin. Agreement between methods doesn't show that they're right.", "quantities": [{"quantity": "the whole precursor's adsorption energy on the full layer, in eV", "methods_and_checks": ["Plane-wave PAW DFT on slabs in the DFT code. Learned potentials proposed the structures, r²SCAN+rVV10 converged them, and any other method is a single point on those. Energies have no zero-point terms. Each member has the fastest of its searched reactions, by transition-state theory at 250 °C and 10 Pa, so the sort can change along the series. A product can fall back until its by-product leaves, or until a further step uses it up, which is assumed to take a second. An H atom that splits off an arriving molecule on a metal is assumed not to return. The layer is one packing in a small periodic cell, on an ideal slab, and a missing molecule repeats in every cell. A real layer has a range of gaps, and boundaries and dirt, and can spread aside to make room. A co-reactant can also change it, as by hydrolysing a silane's remaining ligands. So these numbers don't say whether a real film grows. No barrier in a layer has been checked against a measurement. Forty cases on layers were searched again, from another seed and with twice the effort. In r²SCAN+rVV10, 76 bound states moved by 0.06 eV on average (5% of the binding), and three were lower by 0.2 to 0.9 eV. 126 reactions' tops moved by 0.15 eV (13% of their mean distance from the gas's level): 12 were lower by 0.2 to 1.3 eV, and 14 higher by 0.2 to 1.0. So the fastest rate at 250 °C moved over a hundredfold on 17 of 75 faces. Both searches share their potentials and their rules for sites, and can miss the same path. These are calculated steps on ideal slabs, and no forecast of whether or where a film grows, even where the methods agree. A rule that we built on such steps called 22 of 50 published cases of selective deposition rightly (44%), where always saying “no selectivity” gets 25."], "members": [{"member": "amorphous Si₃N₄ with 4.3 NH₂ and 4.3 NH per nm²", "r²SCAN+rVV10": -1.07, "rev-vdW-DF2": -0.99, "optB88-vdW": -1.4, "HSE06-D3(BJ)": -1.21, "ωB97M-V": -1.25}, {"member": "bare Ru(0001)", "r²SCAN+rVV10": -0.84, "rev-vdW-DF2": -0.71, "optB88-vdW": -1.02}, {"member": "bare W(110)", "r²SCAN+rVV10": -0.78, "rev-vdW-DF2": -0.62, "optB88-vdW": -0.95}], "agreement": {"margin": 0.1, "all methods": {"on_each_member's_sign": {"agree": 3, "disagree": 0}, "on_each_pair's_order": {"agree": 2, "disagree": 0, "too_close_to_tell": 1}}, "rev-vdW-DF2 against r²SCAN+rVV10": {"on_each_member's_sign": {"agree": 3, "disagree": 0}, "on_each_pair's_order": {"agree": 2, "disagree": 0, "too_close_to_tell": 1}, "mean_difference": 0.123, "mean_absolute_difference_as_percent_of_the_mean_size": 13.8, "mean_absolute_difference_in_changes_between_members_as_percent_of_their_mean_size": 27.6}, "optB88-vdW against r²SCAN+rVV10": {"on_each_member's_sign": {"agree": 3, "disagree": 0}, "on_each_pair's_order": {"agree": 2, "disagree": 0, "too_close_to_tell": 1}, "mean_difference": -0.227, "mean_absolute_difference_as_percent_of_the_mean_size": 25.3, "mean_absolute_difference_in_changes_between_members_as_percent_of_their_mean_size": 55.2}}}, {"quantity": "the energy of the fastest reaction's top on the full layer, from the reactants, in eV", "methods_and_checks": ["Plane-wave PAW DFT on slabs in the DFT code. Learned potentials proposed the structures, r²SCAN+rVV10 converged them, and any other method is a single point on those. Energies have no zero-point terms. Each member has the fastest of its searched reactions, by transition-state theory at 250 °C and 10 Pa, so the sort can change along the series. A product can fall back until its by-product leaves, or until a further step uses it up, which is assumed to take a second. An H atom that splits off an arriving molecule on a metal is assumed not to return. The layer is one packing in a small periodic cell, on an ideal slab, and a missing molecule repeats in every cell. A real layer has a range of gaps, and boundaries and dirt, and can spread aside to make room. A co-reactant can also change it, as by hydrolysing a silane's remaining ligands. So these numbers don't say whether a real film grows. No barrier in a layer has been checked against a measurement. Forty cases on layers were searched again, from another seed and with twice the effort. In r²SCAN+rVV10, 76 bound states moved by 0.06 eV on average (5% of the binding), and three were lower by 0.2 to 0.9 eV. 126 reactions' tops moved by 0.15 eV (13% of their mean distance from the gas's level): 12 were lower by 0.2 to 1.3 eV, and 14 higher by 0.2 to 1.0. So the fastest rate at 250 °C moved over a hundredfold on 17 of 75 faces. Both searches share their potentials and their rules for sites, and can miss the same path. These are calculated steps on ideal slabs, and no forecast of whether or where a film grows, even where the methods agree. A rule that we built on such steps called 22 of 50 published cases of selective deposition rightly (44%), where always saying “no selectivity” gets 25."], "members": [{"member": "amorphous Si₃N₄ with 4.3 NH₂ and 4.3 NH per nm²", "note": "N–H* + Hf(MeCp)₂Me(OMe) → N–Hf(MeCp)₂(OMe)* + CH₄.", "r²SCAN+rVV10": -0.03, "rev-vdW-DF2": 0.1, "optB88-vdW": -0.29, "HSE06-D3(BJ)": -0.13, "ωB97M-V": -0.08}, {"member": "bare Ru(0001)", "note": "Hf(MeCp)₂Me(OMe) → C₁₄H₁₉HfO* + H*, by C–H scission. Its product has a HfC₁₄H₁₉O with no bond to the face or the layer. Whether that would stay wasn't calculated. Somewhere on its path inhibitors have moved across the face, with no barrier calculated for that.", "r²SCAN+rVV10": 0.8, "rev-vdW-DF2": 1.05, "optB88-vdW": 0.78}, {"member": "bare W(110)", "note": "Hf(MeCp)₂Me(OMe) → C₁₄H₁₉HfO* + H*, by C–H scission. Its product has a HfC₁₄H₁₉O with no bond to the face or the layer. Whether that would stay wasn't calculated.", "r²SCAN+rVV10": 1.22, "rev-vdW-DF2": 1.38, "optB88-vdW": 1.1}], "agreement": {"margin": 0.1, "all methods": {"on_each_member's_sign": {"agree": 2, "disagree": 0, "too_close_to_tell": 1}, "on_each_pair's_order": {"agree": 3, "disagree": 0}}, "rev-vdW-DF2 against r²SCAN+rVV10": {"on_each_member's_sign": {"agree": 2, "disagree": 0, "too_close_to_tell": 1}, "on_each_pair's_order": {"agree": 3, "disagree": 0}, "mean_difference": 0.18, "mean_absolute_difference_as_percent_of_the_mean_size": 26.3, "mean_absolute_difference_in_changes_between_members_as_percent_of_their_mean_size": 9.6}, "optB88-vdW against r²SCAN+rVV10": {"on_each_member's_sign": {"agree": 2, "disagree": 0, "too_close_to_tell": 1}, "on_each_pair's_order": {"agree": 3, "disagree": 0}, "mean_difference": -0.133, "mean_absolute_difference_as_percent_of_the_mean_size": 19.5, "mean_absolute_difference_in_changes_between_members_as_percent_of_their_mean_size": 19.2}}}, {"quantity": "the whole precursor's adsorption energy on the layer with one molecule missing, in eV", "methods_and_checks": ["Plane-wave PAW DFT on slabs in the DFT code. Learned potentials proposed the structures, r²SCAN+rVV10 converged them, and any other method is a single point on those. Energies have no zero-point terms. Each member has the fastest of its searched reactions, by transition-state theory at 250 °C and 10 Pa, so the sort can change along the series. A product can fall back until its by-product leaves, or until a further step uses it up, which is assumed to take a second. An H atom that splits off an arriving molecule on a metal is assumed not to return. The layer is one packing in a small periodic cell, on an ideal slab, and a missing molecule repeats in every cell. A real layer has a range of gaps, and boundaries and dirt, and can spread aside to make room. A co-reactant can also change it, as by hydrolysing a silane's remaining ligands. So these numbers don't say whether a real film grows. No barrier in a layer has been checked against a measurement. Forty cases on layers were searched again, from another seed and with twice the effort. In r²SCAN+rVV10, 76 bound states moved by 0.06 eV on average (5% of the binding), and three were lower by 0.2 to 0.9 eV. 126 reactions' tops moved by 0.15 eV (13% of their mean distance from the gas's level): 12 were lower by 0.2 to 1.3 eV, and 14 higher by 0.2 to 1.0. So the fastest rate at 250 °C moved over a hundredfold on 17 of 75 faces. Both searches share their potentials and their rules for sites, and can miss the same path. These are calculated steps on ideal slabs, and no forecast of whether or where a film grows, even where the methods agree. A rule that we built on such steps called 22 of 50 published cases of selective deposition rightly (44%), where always saying “no selectivity” gets 25."], "members": [{"member": "bare Ru(0001)", "r²SCAN+rVV10": -1.19, "rev-vdW-DF2": -0.92, "optB88-vdW": -1.27}, {"member": "bare W(110)", "r²SCAN+rVV10": -1.12, "rev-vdW-DF2": -0.95, "optB88-vdW": -1.31}], "agreement": {"margin": 0.1, "all methods": {"on_each_member's_sign": {"agree": 2, "disagree": 0}, "on_each_pair's_order": {"agree": 0, "disagree": 0, "too_close_to_tell": 1}}, "rev-vdW-DF2 against r²SCAN+rVV10": {"on_each_member's_sign": {"agree": 2, "disagree": 0}, "on_each_pair's_order": {"agree": 0, "disagree": 0, "too_close_to_tell": 1}, "mean_difference": 0.22, "mean_absolute_difference_as_percent_of_the_mean_size": 19.0, "mean_absolute_difference_in_changes_between_members_as_percent_of_their_mean_size": null}, "optB88-vdW against r²SCAN+rVV10": {"on_each_member's_sign": {"agree": 2, "disagree": 0}, "on_each_pair's_order": {"agree": 0, "disagree": 0, "too_close_to_tell": 1}, "mean_difference": -0.135, "mean_absolute_difference_as_percent_of_the_mean_size": 11.7, "mean_absolute_difference_in_changes_between_members_as_percent_of_their_mean_size": null}}}, {"quantity": "the energy of the fastest reaction's top on the layer with one molecule missing, from the reactants, in eV", "methods_and_checks": ["Plane-wave PAW DFT on slabs in the DFT code. Learned potentials proposed the structures, r²SCAN+rVV10 converged them, and any other method is a single point on those. Energies have no zero-point terms. Each member has the fastest of its searched reactions, by transition-state theory at 250 °C and 10 Pa, so the sort can change along the series. A product can fall back until its by-product leaves, or until a further step uses it up, which is assumed to take a second. An H atom that splits off an arriving molecule on a metal is assumed not to return. The layer is one packing in a small periodic cell, on an ideal slab, and a missing molecule repeats in every cell. A real layer has a range of gaps, and boundaries and dirt, and can spread aside to make room. A co-reactant can also change it, as by hydrolysing a silane's remaining ligands. So these numbers don't say whether a real film grows. No barrier in a layer has been checked against a measurement. Forty cases on layers were searched again, from another seed and with twice the effort. In r²SCAN+rVV10, 76 bound states moved by 0.06 eV on average (5% of the binding), and three were lower by 0.2 to 0.9 eV. 126 reactions' tops moved by 0.15 eV (13% of their mean distance from the gas's level): 12 were lower by 0.2 to 1.3 eV, and 14 higher by 0.2 to 1.0. So the fastest rate at 250 °C moved over a hundredfold on 17 of 75 faces. Both searches share their potentials and their rules for sites, and can miss the same path. These are calculated steps on ideal slabs, and no forecast of whether or where a film grows, even where the methods agree. A rule that we built on such steps called 22 of 50 published cases of selective deposition rightly (44%), where always saying “no selectivity” gets 25."], "members": [{"member": "bare Ru(0001)", "note": "[C₄H₇O]* + Hf(MeCp)₂Me(OMe) → Me* + [C₄H₇O]Hf(MeCp)₂(OMe)*, where the inhibitor's group is in square brackets.", "r²SCAN+rVV10": -0.32, "rev-vdW-DF2": -0.07, "optB88-vdW": -0.48}, {"member": "bare W(110)", "note": "Hf(MeCp)₂Me(OMe) → C₁₄H₁₉HfO* + H*, by C–H scission.", "r²SCAN+rVV10": 0.09, "rev-vdW-DF2": 0.34, "optB88-vdW": 0.09}], "agreement": {"margin": 0.1, "all methods": {"on_each_member's_sign": {"agree": 0, "disagree": 0, "too_close_to_tell": 2}, "on_each_pair's_order": {"agree": 1, "disagree": 0}}, "rev-vdW-DF2 against r²SCAN+rVV10": {"on_each_member's_sign": {"agree": 0, "disagree": 0, "too_close_to_tell": 2}, "on_each_pair's_order": {"agree": 1, "disagree": 0}, "mean_difference": 0.25, "mean_absolute_difference_as_percent_of_the_mean_size": 122.0, "mean_absolute_difference_in_changes_between_members_as_percent_of_their_mean_size": 0.0}, "optB88-vdW against r²SCAN+rVV10": {"on_each_member's_sign": {"agree": 1, "disagree": 0, "too_close_to_tell": 1}, "on_each_pair's_order": {"agree": 1, "disagree": 0}, "mean_difference": -0.08, "mean_absolute_difference_as_percent_of_the_mean_size": 39.0, "mean_absolute_difference_in_changes_between_members_as_percent_of_their_mean_size": 39.0}}}]}